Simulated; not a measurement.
{"reaction": "SiH2Cl2 + CH3 → SiH2Cl + CH3Cl", "what": "Abstraction in the gas: CH3 takes Cl from Si.", "about": "One reaction of two uncharged molecules in the gas. The first is a precursor for atomic layer or chemical vapour deposition, a fragment of one or the product of its earlier exchanges, and the other a co-reactant, etchant, by-product or radical that it may meet. Such reactions run where doses overlap, and are only analogues of those on a surface. The reaction was listed by rule, so the same pair may react faster in another way, and its molecules may never have been made. Each is taken as a monomer, though some, such as BH3 and many of Al's, dimerise. Formulas show which atoms are joined, and no multiple bonds.", "method": {"program": "PySCF 2.15.1, in Gaussian basis sets with density fitting. Elements beyond Kr have scalar-relativistic core potentials, and lighter ones no relativity.", "search": "The learned potential OrbMol-v2 searched each molecule's shapes, conformers and spins. It sought the path from random guesses with the bonds half made, and by drawing the free molecules together, and followed each saddle down on both sides. Isomers of one complex are taken to interconvert freely.", "structures": "The lowest few forms of each molecule and the lowest path's saddles were relaxed in ωB97X-D3(BJ), in def2-TZVP with def2-SVP on C and H. So were that path's intermediates, and the reactants' complex and the deepest one where the potential binds them by over 34 kJ/mol, in one whole spin. That functional also gave the harmonic vibrations (by finite differences), the dipoles, the Mayer bond orders and the Hirshfeld charges, whose free atoms are spherical, spin-restricted Hartree–Fock ones.", "energies": "Single points on those structures in def2-TZVPD, with no counterpoise correction. ωB97M-V is the main method, and each molecule has the spin that is lowest in it. Open shells are unrestricted, and so is a singlet saddle, pair's complex or molecule with a partly filled d shell, where ωB97X-D3(BJ) finds that lower. Those states were tested for stability only in that functional, from which the others start. The d⁰ molecules of Cr, Ru and Os were tested too, unless a doubt says otherwise, but are taken as open shells only where all four functionals prefer that by 8 kJ/mol or more, since exact exchange favours it. Other singlet molecules are restricted and untested. r²SCAN has no exact exchange, and usually puts barriers too low. Spin–orbit coupling is left out, but for the levels of free O, OH and halogen atoms, which are from separate first-order PBE0 runs in our DFT code.", "CCSD(T)": "On restricted Hartree–Fock orbitals with a frozen core, in def2-TZVPP, plus MP2's change on going to def2-QZVPP. It isn't extrapolated to a complete basis. Transition metals' outer s and p shells, and the d shells of Ga to Br and In to I, are correlated in these valence bases with no counterpoise correction, which overbinds their saddles and complexes (by up to 26 kJ/mol, or 39%, in a few tests in MP2).", "thermal_terms": "Ideal gases at 1 bar, of rigid rotors with unscaled harmonic vibrations, each in one conformer. The entropy of modes under about 100 cm⁻¹ is damped by Grimme's formula. All the methods share these terms.", "rates": "Transition-state theory from the free reactants over each saddle, with Eckart's tunnelling. That is in series with their meeting, as hard spheres 5 Å across, and with the products' parting, by detailed balance with such a meeting (or for a single product, with its falling apart at kT/h). They're forward rates, in the limit of high pressure, with any complex in a steady state. An error of 10 kJ/mol changes one eightfold at 300 °C. The shared entropies' error can be tenfold too, and isn't in the spread."}, "known_errors": ["Against measurements on small molecules, ωB97M-V missed three of our five marks. Its reaction enthalpies are off by 7 kJ/mol on average (8%) in 27 cases with no transition metal, which passed, and by 20 (24%) in 14 with one, which missed. Its 16 rates of abstraction are off threefold on average, which passed. Its 12 other rates are off twentyfold, and their changes between like cases by 106%, which missed. The worst are its only two of transition metals: Ti(NMe2)4 with NH3 is ten million times too slow, for no known reason, and Fe(CO)4 with H2, which changes spin, 20,000 times too fast. Its 20 activation energies are off by 7 kJ/mol (42%), which missed. In that order CCSD(T), which lacks that Ti case, is off by 6%, 16%, elevenfold, eightfold and 21%. Four more cases have no calculated rate. Nearly all the rates are of silanes and germanes, and none is of Mo, W, Ru, Rh or Ir, nor of an exchange between centres, a silylation, an addition to an oxo or a transfer of O.", "In 47 random cases with a rate, most of them small, a separate search from other random starts gave one over ten times higher in 1 (2%), by 300,000 times, and over ten times lower in 2.", "DFT refines only the potential's lowest saddle for a stage, unless that fails. "], "molecules": {"SiH2Cl2": {"spin": "singlet", "reacting_bonds": ["Si–Cl 2.04 Å, order 1.18"], "charges_e": ["Si +0.35"], "dipole_D": 1.23, "symmetry_number": 2}, "CH3": {"spin": "doublet", "dipole_D": 0.0, "symmetry_number": 6}, "SiH2Cl": {"spin": "doublet", "dipole_D": 1.19, "symmetry_number": 1}, "CH3Cl": {"spin": "singlet", "reacting_bonds": ["C–Cl 1.77 Å, order 0.97"], "charges_e": ["C -0.08"], "dipole_D": 1.95, "symmetry_number": 3}}, "reaction_enthalpy_at_298_K_kJ_mol": {"ωB97M-V": 113.6, "PW6B95-D3(BJ)": 104.3, "PBE0-D3(BJ)": 102.4, "r²SCAN-D4": 115.8, "CCSD(T)": 115.1, "range": "13.4 kJ/mol, 12% of their mean size", "signs": "agree"}, "of_which_zero_point_kJ_mol": 11.3, "reaction_entropy_at_298_K_J_mol_K": 14.1, "ωB97M-V_reaction_free_energy_at_1_bar_kJ_mol": {"100 °C": 108.4, "200 °C": 107.4, "300 °C": 106.7, "400 °C": 106.1}, "paths": [{"whole_spin": "doublet", "tries": 216, "path": "The lowest found. A lower one may exist.", "stages": [{"saddle_between": "the reactants' complex and the products' complex, by descents in DFT", "imaginary_mode_cm-1": "442i", "enthalpy_over_the_free_reactants_at_298_K_kJ_mol": {"ωB97M-V": 141.5, "PW6B95-D3(BJ)": 123.0, "PBE0-D3(BJ)": 118.2, "r²SCAN-D4": 121.4, "CCSD(T)": 145.4, "range": "27.2 kJ/mol, 21% of their mean size", "signs": "agree"}, "of_which_zero_point_kJ_mol": 9.6, "entropy_at_298_K_J_mol_K": -108.1, "parting": ["Si–Cl 2.44 Å, order 0.62"], "forming": ["C–Cl 1.95 Å, order 0.66"], "charge_on_the_first_reactants_atoms_e": -0.07, "spin_on_them": 0.67, "structure_Å": "Cl 0.00 0.00 0.00; Si -0.57 -0.24 1.96; H -1.60 0.77 2.27; H 0.63 -0.07 2.82; Cl -1.52 -2.45 2.41; C -2.30 -4.17 2.91; H -3.39 -4.02 2.89; H -1.95 -4.88 2.15; H -1.92 -4.39 3.91"}]}], "rates": {"°C": [100, 200, 300, 400], "log10_rate_constant_cm3_per_molecule_and_s": {"ωB97M-V": [-31.9, -27.7, -25.0, -23.0], "PW6B95-D3(BJ)": [-29.4, -25.7, -23.3, -21.6], "PBE0-D3(BJ)": [-28.7, -25.1, -22.8, -21.2], "r²SCAN-D4": [-29.1, -25.5, -23.1, -21.4], "CCSD(T)": [-32.5, -28.2, -25.3, -23.3], "range": [3.8, 3.1, 2.5, 2.1]}, "ωB97M-V_log10_chance_per_collision": [-22.7, -18.6, -15.8, -13.9], "ωB97M-V_limited_at_300_°C_by": "a saddle", "ωB97M-V_tunnelling_factor_at_the_highest_saddle": [1.1, 1.1, 1.1, 1.0]}, "run_times": ["search over shapes, conformers and spins, with the learned potential OrbMol-v2, 4 runs (4 to 5 atoms): 12 to 14 s each on 4 vCPUs (AMD EPYC, Intel Xeon).", "ωB97X-D3(BJ) relaxations and vibrations, and single points in four functionals, in PySCF, 4 runs (4 to 5 atoms): 17 to 66 s each on 4 vCPUs (AMD EPYC).", "search for a reaction's path, with the learned potential OrbMol-v2, 2 runs (9 atoms): 122 to 473 s each on 16 vCPUs (AMD EPYC).", "ωB97X-D3(BJ) saddle search and vibrations, and single points in four functionals, in PySCF (9 atoms): 980 s on 4 vCPUs (AMD EPYC).", "CCSD(T) in a triple-zeta basis, and MP2 in that and a quadruple-zeta one, in PySCF (9 atoms): 1,114 s on 8 vCPUs (AMD EPYC).", "CCSD(T) in a triple-zeta basis, and MP2 in that and a quadruple-zeta one, in PySCF, 4 runs (4 to 5 atoms): 11 to 63 s each on 4 vCPUs (AMD EPYC)."]}